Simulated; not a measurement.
{"series": "Single impacts of Ar at 15 eV on bare Si₀.₅Ge₀.₅(100), with buckled dimers (p(2×2)), along the normal", "what_changes": "the aim", "about": "These values are gathered from the members' own records, and the series may have further members that aren't given here. A pair of members is compared in the methods that have both. The methods disagree on it if two put it in opposite orders, each by more than any stated margin, and it's otherwise too close to tell if one is within that margin. Signs are counted likewise. A percentage is null where the mean size is within the margin. Agreement between methods doesn't show that they're right.", "quantities": [{"quantity": "the share of its energy that the projectile takes away, in %", "methods_and_checks": ["Each value is from one trajectory of a neutral atom into a slab at rest, by Born–Oppenheimer dynamics in VASP in the functional that is named. It hasn't been checked against measurements. The periodic cells are small, which can change what leaves and the damage. Such cells were tested against much larger ones with Ar, on a learned potential. Where either cell lost an atom off its top, both lost as many in about 70%. The counts of broken bonds differed by 28% of their mean. Bonds are judged by distance."], "members": [{"member": "a point 0.1 Å from the highest Si atom", "note": "In r²SCAN: The Ar is reflected, and keeps 1.98 eV (13.2% of its energy). Nothing else leaves within 508 fs. Once relaxed, atoms of the slab that have moved by over 1 Å: 1 Ge and 1 Si (the deepest began 1.7 Å beneath the host's top). The furthest move is 2.03 Å. Bonds between its remaining atoms that are broken: 2 Ge–Si and 1 Ge–Ge. New ones: 2 Ge–Si, 1 Si–Si and 1 Ge–Ge (2.39 to 2.81 Å). Its own record lists a doubt.", "r²SCAN": 13.2}, {"member": "a point 0.1 Å from the highest atom, which is Ge", "note": "In r²SCAN: The Ar is reflected, and keeps 0.90 eV (6.0% of its energy). Nothing else leaves within 546 fs. Once relaxed, atoms of the slab that have moved by over 1 Å: 2 Ge and 2 Si (the deepest began 4.5 Å beneath the host's top). The furthest move is 4.58 Å. Bonds between its remaining atoms that are broken: 2 Ge–Si, 2 Si–Si and 2 Ge–Ge. New ones: 8 Ge–Si, 3 Ge–Ge and 1 Si–Si (2.34 to 2.88 Å). Its own record lists a doubt.", "r²SCAN": 6.0}, {"member": "a point 0.1 Å from the middle of the widest gap between the top atoms", "note": "In r²SCAN: The Ar is reflected, and keeps 5.35 eV (35.7% of its energy). Nothing else leaves within 335 fs. No bond is left broken or new.", "r²SCAN": 35.7}, {"member": "point 1 of an evenly scattered sequence", "note": "In r²SCAN: The Ar is reflected, and keeps 3.53 eV (23.5% of its energy). Nothing else leaves within 547 fs. Once relaxed, the slab's remaining atoms are within 1 Å of their places, and no bond between them is broken or new.", "r²SCAN": 23.5}]}, {"quantity": "the projectile's greatest depth beneath the host's highest atom, in Å", "methods_and_checks": ["Each value is from one trajectory of a neutral atom into a slab at rest, by Born–Oppenheimer dynamics in VASP in the functional that is named. It hasn't been checked against measurements."], "members": [{"member": "a point 0.1 Å from the highest Si atom", "note": "Its own record lists a doubt.", "r²SCAN": -0.28}, {"member": "a point 0.1 Å from the highest atom, which is Ge", "note": "Its own record lists a doubt.", "r²SCAN": -1.39}, {"member": "a point 0.1 Å from the middle of the widest gap between the top atoms", "r²SCAN": 1.42}, {"member": "point 1 of an evenly scattered sequence", "r²SCAN": -0.51}]}, {"quantity": "the greatest kinetic energy of any of the slab's atoms, in eV", "methods_and_checks": ["Each value is from one trajectory of a neutral atom into a slab at rest, by Born–Oppenheimer dynamics in VASP in the functional that is named. It hasn't been checked against measurements."], "members": [{"member": "a point 0.1 Å from the highest Si atom", "note": "Its own record lists a doubt.", "r²SCAN": 8.85}, {"member": "a point 0.1 Å from the highest atom, which is Ge", "note": "Its own record lists a doubt.", "r²SCAN": 11.76}, {"member": "a point 0.1 Å from the middle of the widest gap between the top atoms", "r²SCAN": 2.75}, {"member": "point 1 of an evenly scattered sequence", "r²SCAN": 7.73}]}, {"quantity": "the potential energy at the step with the greatest force on the projectile, in eV", "methods_and_checks": ["Single points in VASP on structures from one r²SCAN trajectory for each member, counted from the slab at rest and the projectile far away. All the methods share those structures, and what an impact leaves is partly chance, so their agreement doesn't make a jump between members a trend. No such energy has been checked against a measurement."], "members": [{"member": "a point 0.1 Å from the highest Si atom", "note": "Its own record lists a doubt.", "r²SCAN": 8.0, "r²SCAN+rVV10": 7.86, "PBEsol": 7.57, "RPBE": 8.52}, {"member": "a point 0.1 Å from the highest atom, which is Ge", "note": "Its own record lists a doubt.", "r²SCAN": 9.41, "r²SCAN+rVV10": 9.27, "PBEsol": 8.85, "RPBE": 9.81}, {"member": "a point 0.1 Å from the middle of the widest gap between the top atoms", "r²SCAN": 10.04, "r²SCAN+rVV10": 9.83, "PBEsol": 9.21, "RPBE": 10.58}, {"member": "point 1 of an evenly scattered sequence", "r²SCAN": 7.33, "r²SCAN+rVV10": 7.18, "PBEsol": 6.82, "RPBE": 7.73}], "agreement": {"margin": 0.2, "all methods": {"on_each_member's_sign": {"agree": 4, "disagree": 0}, "on_each_pair's_order": {"agree": 6, "disagree": 0}}, "r²SCAN+rVV10 against r²SCAN": {"on_each_member's_sign": {"agree": 4, "disagree": 0}, "on_each_pair's_order": {"agree": 6, "disagree": 0}, "mean_difference": -0.16, "mean_absolute_difference_as_percent_of_the_mean_size": 1.8, "mean_absolute_difference_in_changes_between_members_as_percent_of_their_mean_size": 2.3}, "PBEsol against r²SCAN": {"on_each_member's_sign": {"agree": 4, "disagree": 0}, "on_each_pair's_order": {"agree": 6, "disagree": 0}, "mean_difference": -0.582, "mean_absolute_difference_as_percent_of_the_mean_size": 6.7, "mean_absolute_difference_in_changes_between_members_as_percent_of_their_mean_size": 13.1}, "RPBE against r²SCAN": {"on_each_member's_sign": {"agree": 4, "disagree": 0}, "on_each_pair's_order": {"agree": 6, "disagree": 0}, "mean_difference": 0.465, "mean_absolute_difference_as_percent_of_the_mean_size": 5.3, "mean_absolute_difference_in_changes_between_members_as_percent_of_their_mean_size": 5.7}}}, {"quantity": "the lasting energy of the relaxed slab and of all that left it, in eV", "methods_and_checks": ["Single points in VASP on structures from one r²SCAN trajectory for each member, counted from the slab at rest and the projectile far away. All the methods share those structures, and what an impact leaves is partly chance, so their agreement doesn't make a jump between members a trend. No such energy has been checked against a measurement. The periodic cells are small, which can change what leaves and the damage. Such cells were tested against much larger ones with Ar, on a learned potential. Where either cell lost an atom off its top, both lost as many in about 70%. The counts of broken bonds differed by 28% of their mean. Bonds are judged by distance."], "members": [{"member": "a point 0.1 Å from the highest Si atom", "note": "One k-point couples the damage to its periodic images, so each method's value includes +0.55 eV, by which a shifted 2×2 mesh changes r²SCAN's on the same structures. Its own record lists a doubt.", "r²SCAN": 2.09, "r²SCAN+rVV10": 2.02, "PBEsol": 1.63, "RPBE": 2.16}, {"member": "a point 0.1 Å from the highest atom, which is Ge", "note": "One k-point couples the damage to its periodic images, so each method's value includes +0.59 eV, by which a shifted 2×2 mesh changes r²SCAN's on the same structures. Its own record lists a doubt.", "r²SCAN": 3.93, "r²SCAN+rVV10": 3.85, "PBEsol": 2.94, "RPBE": 3.33}, {"member": "a point 0.1 Å from the middle of the widest gap between the top atoms", "note": "No bond is left broken or new."}, {"member": "point 1 of an evenly scattered sequence", "note": "One k-point couples the damage to its periodic images, so each method's value includes +0.14 eV, by which a shifted 2×2 mesh changes r²SCAN's on the same structures.", "r²SCAN": 0.37, "r²SCAN+rVV10": 0.34, "PBEsol": 0.28, "RPBE": 0.46}], "agreement": {"margin": 0.3, "all methods": {"on_each_member's_sign": {"agree": 2, "disagree": 0, "too_close_to_tell": 1}, "on_each_pair's_order": {"agree": 3, "disagree": 0}}, "r²SCAN+rVV10 against r²SCAN": {"on_each_member's_sign": {"agree": 3, "disagree": 0}, "on_each_pair's_order": {"agree": 3, "disagree": 0}, "mean_difference": -0.06, "mean_absolute_difference_as_percent_of_the_mean_size": 2.8, "mean_absolute_difference_in_changes_between_members_as_percent_of_their_mean_size": 1.4}, "PBEsol against r²SCAN": {"on_each_member's_sign": {"agree": 2, "disagree": 0, "too_close_to_tell": 1}, "on_each_pair's_order": {"agree": 3, "disagree": 0}, "mean_difference": -0.513, "mean_absolute_difference_as_percent_of_the_mean_size": 24.1, "mean_absolute_difference_in_changes_between_members_as_percent_of_their_mean_size": 25.3}, "RPBE against r²SCAN": {"on_each_member's_sign": {"agree": 3, "disagree": 0}, "on_each_pair's_order": {"agree": 3, "disagree": 0}, "mean_difference": -0.147, "mean_absolute_difference_as_percent_of_the_mean_size": 11.9, "mean_absolute_difference_in_changes_between_members_as_percent_of_their_mean_size": 19.4}}}]}